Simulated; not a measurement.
{"formula": "Bi2CmO4Br", "space_group": "P4/mmm", "property": "magnetic ground state among collinear orders", "method": {"name": "r²SCAN", "program": "dft", "known_error": "On compounds of Ce, Yb and the actinides in our tests, it told rightly whether a magnet has a net moment or is an antiferromagnet in 29 of 41, and gave moments to 30 of 43 that have no magnetic order."}, "notes": ["The moments are spins alone, and a site's is that within a sphere whose radius is about 0.4 of its atom's shortest bond.", "The values with spin–orbit coupling rest on a further run, with no atom moved and the spins started along c. All the others leave it out.", "Nearly all the compounds of Cm from which the hull is built are copies of like elements' compounds, so a missing competing phase is likelier than usual.", "The ground state's two gaps alone don't show whether spin–orbit coupling has inverted the bands.", "With spin–orbit coupling a gap in r²SCAN is usually too narrow, unless the bands are inverted, so it needn't be nearer the real one than the gap without."], "caution": "Some of these results are doubtful; see the notes after them.", "values": {"magnetic_order": "antiferromagnetic", "kind_of_order_is_decided_in_this_method": true, "net_moment_μB_per_formula_unit": 0.0, "site_moments_μB": {"Cm": [6.5, -6.5]}, "with_spin_orbit": {"sizes_of_spin_moments_μB": {"Cm": 6.31}}, "without_it_on_the_same_k_points": {"sizes_of_spin_moments_μB": {"Cm": 6.5}}, "list_of_orders": [{"order": "the ground state's order (spins opposed in all of the Cm–Cm pairs at 3.93 Å and all at 9.35 Å)", "energy_meV_per_magnetic_atom": -7.8}, {"order": "spins opposed in all of the Cm–Cm pairs at 3.93 Å and none at 9.35 Å", "energy_meV_per_magnetic_atom": -7.7}, {"order": "spins opposed in half of the Cm–Cm pairs at 3.93 Å and all at 9.35 Å", "energy_meV_per_magnetic_atom": -5.1}, {"order": "spins opposed in half of the Cm–Cm pairs at 3.93 Å and none at 9.35 Å", "energy_meV_per_magnetic_atom": -5.1}, {"order": "parallel spins", "energy_meV_per_magnetic_atom": 0}]}, "structure": {"cell": {"a": 3.932, "c": 9.347}, "sites": [["Bi", "2g", 0, 0, 0.2716], ["Cm", "1c", 0.5, 0.5, 0], ["O", "4i", 0, 0.5, 0.156], ["Br", "1d", 0.5, 0.5, 0.5]], "relaxed_in": "r²SCAN", "starting_structure": "a guess, made by putting other elements into another crystal's structure, with its cell estimated from like compounds, by learned potentials and a fit to DFT's volumes"}, "ground_state": {"method": "r²SCAN", "program": "dft", "energy_above_hull_meV_per_atom": 0}, "notes_on_the_results": {"notes": ["By their coarse meshes of k-points, the list's energies can be several meV off.", "Spins are opposed in all of the Cm–Cm pairs at 3.93 Å and in none at 5.56 Å. The spins form alternating (111) layers, 2.7 Å apart.", "This is the lowest state found from six collinear starts. The list's distances and energies, per Cm, are from rougher runs with fewer k-points, on the structure relaxed from parallel spins. With the two compared states relaxed and with the full k-points, this state lies 7.8 meV per Cm below parallel spins. The list leaves out further states, from −0.1 up.", "At its size, the gap in r²SCAN is typically 20 to 40% too narrow, by our tests, and can be under half the real one."]}}